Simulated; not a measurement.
{"title": "Ordered monolayers of R–NH₂ (R = octyl) on bare Pd(111)", "method": "Plane-wave PAW DFT in VASP 6.6.1, at 0 K with no vibrations. rev-vdW-DF2 relaxed the structures, and r²SCAN+rVV10, optB88-vdW and BEEF-vdW are single points on those. The three vdW-DFs use VASP's recommended PAW datasets at 500 eV, and r²SCAN+rVV10 harder ones at 600 eV. The single points have real-space projectors, a dipole correction and on a metal a finer mesh of k-points than the relaxations. Smearing is Gaussian, of 0.15 eV on a metal and otherwise 0.03, and energies are extrapolated to none. At each density, rigid molecules with extended chains were packed from random starts, the learned potential PET-MAD-S with D3 relaxed and varied the best of those, and DFT relaxed the lowest few. The free molecule is the lowest of up to four conformers, with its chain extended.", "known_errors": "This kind of calculation missed our marks against measured monolayers, each of which was compared at its measured density, or else at the one with the lowest energy per molecule. For 33 layers the change of work function was off by 0.5 to 0.6 eV (69 to 87%, by the functional), mostly too negative, which is about as poor as guessing one value. Only 8 of those were measured from a clean face, and there rev-vdW-DF2 was off by 0.4 eV (56%). The tilts of 22 were off by 23° (109%), mostly too large. The thicknesses of 13 were off by 18%, and the densities of 18 by 19%, both mostly too small. The energies are unchecked. A second, harder search of 55 random layers found a packing over 0.1 eV lower for 3 of them, by up to 0.3 eV (16%). It moved their changes of work function, which depend strongly on the packing, by about 0.14 eV (12%) on average, and by up to 1.6 eV. Finer k-points moved 16 layers' energies by at most 0.02 eV (0.3% on average). The layer is a perfect crystal with at most three molecules in its cell, on a flat face. So small a cell can space the heads unevenly, which overstates a layer's crowding. A real layer has disordered chains, domains and pinholes, and may rebuild the face, as thiolates do on Cu, Ag and Au by binding adatoms. The search started from the stated form of the head, with acidic protons free to move, so another form may be lower. No barrier to forming the layer, or to its falling apart, was calculated. The energies leave out the entropy that a gas loses on binding, and any solvent, so they don't by themselves say which density forms. ", "face": {"name": "bare Pd(111)", "made": "The slab was cut from the bulk crystal, with 4 atomic layers. The lowest 2 are held at the bulk's places. It keeps the lattice constants of r²SCAN+rVV10, and was relaxed again in each layer's own cell.", "caveat": "r²SCAN+rVV10 makes this slab magnetic, which is probably an artefact of the functional, and an adsorbate that quenches its moments pays for that. The values here are with no spin."}, "molecule": {"formula": "C₈H₁₉N", "smiles": "NCCCCCCCC", "R": "octyl"}, "equation": "R–NH₂ → RNH₂*", "notation": "* marks what is on the face, and a negative energy is downhill from the clean face and the gas. A tilt is from the face's normal, and the thickness runs from the clean face's highest atom to each molecule's highest, both other than H, and is averaged over the cell's molecules. The change of work function is that of the vacuum level over the face, against that under the slab.", "layers": [{"molecules_per_nm²": 5.09, "area_per_molecule_Å²": 19.7, "molecules_in_the_cell": 1, "k_points": "10×10", "energy_of_the_equation_per_molecule_eV": {"rev-vdW-DF2": -1.39, "r²SCAN+rVV10": -1.52, "optB88-vdW": -1.66, "BEEF-vdW": -0.81}, "energy_per_area_in_rev-vdW-DF2_eV_per_nm²": -7.1, "change_of_work_function_eV": {"rev-vdW-DF2": -3.24, "r²SCAN+rVV10": -3.25, "optB88-vdW": -3.24, "BEEF-vdW": -3.14}, "work_function_of_the_clean_slab_eV": {"rev-vdW-DF2": 5.57, "r²SCAN+rVV10": 5.34, "optB88-vdW": 5.59, "BEEF-vdW": 5.48}, "tilt_of_each_tail_degrees": [30], "thickness_Å": 11.0, "gauche_bonds_within_the_cell's_tails": 0, "each_molecule's_bonds_to_the_face_Å": ["N–Pd 2.20"], "packings_relaxed_with_the_potential": 55, "DFT's_other_packings_above_it_eV_per_molecule": [0.01, 0.02]}, {"molecules_per_nm²": 4.36, "area_per_molecule_Å²": 22.9, "molecules_in_the_cell": 2, "k_points": "4×9", "energy_of_the_equation_per_molecule_eV": {"rev-vdW-DF2": -1.48, "r²SCAN+rVV10": -1.62, "optB88-vdW": -1.75, "BEEF-vdW": -0.94}, "energy_per_area_in_rev-vdW-DF2_eV_per_nm²": -6.5, "change_of_work_function_eV": {"rev-vdW-DF2": -2.94, "r²SCAN+rVV10": -2.93, "optB88-vdW": -2.91, "BEEF-vdW": -2.83}, "work_function_of_the_clean_slab_eV": {"rev-vdW-DF2": 5.56, "r²SCAN+rVV10": 5.34, "optB88-vdW": 5.57, "BEEF-vdW": 5.47}, "tilt_of_each_tail_degrees": [41, 41], "thickness_Å": 10.0, "gauche_bonds_within_the_cell's_tails": 0, "each_molecule's_bonds_to_the_face_Å": ["N–Pd 2.19", "N–Pd 2.17"], "packings_relaxed_with_the_potential": 80, "DFT's_other_packings_above_it_eV_per_molecule": [0.08]}, {"molecules_per_nm²": 3.81, "area_per_molecule_Å²": 26.2, "molecules_in_the_cell": 1, "k_points": "8×9", "energy_of_the_equation_per_molecule_eV": {"rev-vdW-DF2": -1.59, "r²SCAN+rVV10": -1.73, "optB88-vdW": -1.85, "BEEF-vdW": -1.0}, "energy_per_area_in_rev-vdW-DF2_eV_per_nm²": -6.1, "change_of_work_function_eV": {"rev-vdW-DF2": -2.74, "r²SCAN+rVV10": -2.74, "optB88-vdW": -2.75, "BEEF-vdW": -2.64}, "work_function_of_the_clean_slab_eV": {"rev-vdW-DF2": 5.6, "r²SCAN+rVV10": 5.34, "optB88-vdW": 5.59, "BEEF-vdW": 5.47}, "tilt_of_each_tail_degrees": [49], "thickness_Å": 8.7, "gauche_bonds_within_the_cell's_tails": 0, "each_molecule's_bonds_to_the_face_Å": ["N–Pd 2.16"], "packings_relaxed_with_the_potential": 69, "DFT's_other_packings_above_it_eV_per_molecule": [0.0, 0.0]}], "between_the_densities": {"molecules_per_nm²_with_the_lowest_energy_per_molecule": {"rev-vdW-DF2": 3.81, "r²SCAN+rVV10": 3.81, "optB88-vdW": 3.81, "BEEF-vdW": 3.81}, "one_density_is_within_0.05_eV_of_the_lowest_in_every_method": true, "energy_of_each_added_molecule_eV": {"from 3.81 to 4.36 per nm²": {"rev-vdW-DF2": -0.7, "r²SCAN+rVV10": -0.8, "optB88-vdW": -1.0, "BEEF-vdW": -0.5}, "from 4.36 to 5.09 per nm²": {"rev-vdW-DF2": -0.8, "r²SCAN+rVV10": -0.9, "optB88-vdW": -1.2, "BEEF-vdW": 0.0}}, "note": "An added molecule's energy is a small difference between two layers, which magnifies their errors several times."}, "structure_of_one_layer": {"molecules_per_nm²": 5.09, "cell_Å": [[-4.126, 2.382, 0.0], [-0.0, -4.765, 0.0], [0.0, 0.0, 36.0]], "atoms_Å": ["Pd -1.38 -0.79 1.00 held", "Pd 0.00 -1.59 3.25 held", "Pd -2.74 -0.01 5.50", "Pd -1.34 -0.80 7.85", "Pd -2.75 -3.18 1.00 held", "Pd -1.38 -3.97 3.25 held", "Pd -4.14 -2.39 5.51", "Pd -2.73 1.58 7.76", "Pd 0.00 -3.18 1.00 held", "Pd -2.75 -1.59 3.25 held", "Pd -1.37 -2.37 5.51", "Pd -4.11 -0.79 7.75", "N -1.62 -0.71 10.03", "C -0.68 0.07 10.85", "C -1.17 0.34 12.27", "C -0.19 1.22 13.06", "C -0.67 1.56 14.47", "C 0.31 2.45 15.23", "C -0.14 2.80 16.65", "C 0.86 3.69 17.39", "C 0.44 4.03 18.82", "H -1.73 -1.68 10.35", "H -2.55 -0.27 10.00", "H -0.50 1.02 10.30", "H 0.29 -0.47 10.85", "H -2.15 0.85 12.22", "H -1.34 -0.61 12.81", "H -0.01 2.15 12.50", "H 0.79 0.71 13.11", "H -1.65 2.06 14.42", "H -0.83 0.62 15.04", "H 1.30 1.95 15.28", "H 0.48 3.38 14.66", "H -0.30 1.87 17.23", "H -1.12 3.31 16.61", "H 1.02 4.61 16.81", "H 1.84 3.18 17.41", "H 0.32 3.12 19.43", "H -0.53 4.57 18.83", "H 1.18 4.68 19.31"]}, "run_times": ["rev-vdW-DF2 relaxation of a molecule in VASP, with the learned potential PET-MAD-S choosing the steps, 2 runs (28 atoms): 209 to 240 s each on 32 vCPUs (AMD EPYC, Intel Xeon).", "single points of a molecule in VASP, in rev-vdW-DF2, optB88-vdW, BEEF-vdW (28 atoms): 288 s on 32 vCPUs (AMD EPYC).", "single points of a molecule in VASP, in r²SCAN+rVV10 (28 atoms): 267 s on 32 vCPUs (AMD EPYC).", "search over packings with the learned potential PET-MAD-S and D3, 2 runs (40 to 44 atoms): 150 to 188 s each on 16 vCPUs (Intel Xeon).", "rev-vdW-DF2 relaxation in VASP, with the learned potential PET-MAD-S choosing the steps, 14 runs (12 to 44 atoms): 307 to 1,477 s each on 16 vCPUs (AMD EPYC).", "single points in VASP, in rev-vdW-DF2, optB88-vdW, BEEF-vdW, 7 runs (12 to 44 atoms): 1,267 to 2,301 s each on 16 vCPUs (AMD EPYC, Intel Xeon).", "single points in VASP, in r²SCAN+rVV10, 6 runs (12 to 84 atoms): 2,316 to 5,776 s each on 32 vCPUs (AMD EPYC, Intel Xeon).", "single points in VASP, in rev-vdW-DF2, with spin, 2 runs (40 to 44 atoms): 788 to 1,111 s each on 16 vCPUs (AMD EPYC, Intel Xeon).", "search over packings with the learned potential PET-MAD-S and D3 (84 atoms): 374 s on 32 vCPUs (AMD EPYC).", "rev-vdW-DF2 relaxation in VASP, with the learned potential PET-MAD-S choosing the steps, 3 runs (84 atoms): 1,621 to 2,160 s each on 32 vCPUs (AMD EPYC, Intel Xeon).", "single points in VASP, in rev-vdW-DF2, optB88-vdW, BEEF-vdW (84 atoms): 3,056 s on 32 vCPUs (AMD EPYC).", "single points in VASP, in rev-vdW-DF2, with spin (84 atoms): 1,871 s on 32 vCPUs (AMD EPYC)."]}